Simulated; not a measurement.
{"material": "R3m MoS₂(0001) on Fm-3m NaCl(100)", "family": "junctions of semiconductors and insulators", "design": {"substrate": "NaCl", "film": "MoS2 R3m", "fit": 1}, "method": "One abrupt interface between two stoichiometric slabs in vacuum, at 0 K, with the film strained to the substrate. Indices are on the axes of each space group's standard setting. Each crystal was relaxed beforehand in r²SCAN+rVV10 in VASP. The learned potential PET-MAD ranked its faces and endings, and with D3 chose the arrangement, and but for magnetic metals and some other magnets set the film's thinning and inner displacements and each slab's far face, which DFT holds as they are. r²SCAN+rVV10 in our DFT code (PAW, 480 eV, dipole correction) relaxed up to 6 Å on each side of the interface, and the same atoms of each slab alone, for up to three pairs of endings. The values are those of the pair with the highest work of separation less the cost of its two cuts, which is the potential's less what the bare slabs gain in DFT. Band edges are those of the unstrained bulk crystals in HSE06, plus any spin–orbit shift from r²SCAN in VASP, lined up by the atoms' potentials in each slab's middle, and followed to the interface along any field there.", "check_against_measurements": {"summary": "The valence offsets were compared with published measurements on 103 pairs, whatever face was measured, and the conduction offsets on 40, many of them derived from measured gaps. They were 0.91 and 0.93 eV off (root mean square). Half of the valence offsets were within 0.38 eV, but 19 missed by over 1 eV, and the worst by 3.9 eV. Sorted afterwards, those with a face that is said to be made neutral by a partly filled plane, or with a warning of a field, did no better than predicting no change, and those with a gap of over 6 eV were about 1.2 eV off. The work and the dipole are unchecked. About a fifth of the library was added after this comparison: most of its magnets, ordered alloys and semimetals, every crystal of over 24 atoms, and those with Pr, Nd or a noble gas.", "properties": {"valence offset": {"bar": "missed, with a mean error in a change of 0.92 eV, against a bar of 0.35 and 1.76 for predicting no change", "least_change_taken_as_resolved": "0.95 eV"}, "conduction offset": {"bar": "missed, with a mean error in a change of 0.70 eV, against a bar of 0.35 and 1.42 for predicting no change", "least_change_taken_as_resolved": "0.95 eV"}}}, "known_limit": "Our DFT code often warns that a k-mesh, which is shifted off Γ, lacks the crystal's symmetry. For 107 bulk crystals with that warning, the HSE06 gaps were within 0.1 eV of VASP's. Its effect on the slabs is untested.", "warnings": ["Nothing tests how far the two crystals would react in time, or whether this interface could be grown. Other faces, endings or oxygen contents can give very different values."], "substrate": {"formula": "NaCl", "space_group": "Fm-3m", "lattice_lengths_A": [5.551, 5.551, 5.551], "face": "(100)", "cells_in_the_ending": 1, "outer_planes_before_relaxing": "NaCl, NaCl at 2.8 Å", "on_the_relaxed_bare_face": "each element's outermost atom lies at a depth of 0.0 Å for Cl and 0.1 Å for Na", "hse06_gap_eV": 6.69, "r2scan_rvv10_gap_without_spin_orbit_coupling_eV": 6.02, "spin_orbit_coupling_included": false, "bare_ionisation_energy_eV": 7.55, "bare_electron_affinity_eV": 0.86}, "film": {"formula": "MoS2", "space_group": "R3m", "lattice_lengths_A": [3.178, 3.178, 18.608], "face": "(0001)", "cells_in_the_ending": 1, "outer_planes_before_relaxing": "S, Mo at 1.6 Å", "on_the_relaxed_bare_face": "each element's outermost atom lies at a depth of 0.0 Å for S and 1.5 Å for Mo", "note": "The lattice lengths are the unstrained crystal's, and the bare levels the strained film's.", "hse06_gap_eV": 1.41, "r2scan_rvv10_gap_without_spin_orbit_coupling_eV": 1.02, "spin_orbit_coupling_included": true, "bare_ionisation_energy_eV": 5.87, "bare_electron_affinity_eV": 4.46}, "fit": "5 cells of MoS₂(0001) on 3 of NaCl(100), with [10-10] along [001], in 46.2 Å² and 102 atoms; the film is strained by +4.8% and +0.9% in the plane and −1.0% along its normal", "values": {"valence_offset_eV": 1.78, "conduction_offset_eV": -3.49, "work_of_separation_J_per_m2": 0.24, "shortest_distance_across_A": 3.52, "interface_dipole_eV": 0.1, "alignment": "straddling (type I), with the lower conduction edge in MoS₂ and the higher valence edge in MoS₂"}, "standard_errors": {}, "definitions": {"valence_offset_eV": "The film's valence edge less the substrate's.", "conduction_offset_eV": "The film's conduction edge less the substrate's.", "work_of_separation_J_per_m2": "The energy to part the interface into two relaxed slabs, with the film still strained.", "shortest_distance_across_A": "The shortest distance between an atom of the substrate and one of the film.", "interface_dipole_eV": "How far joining raises the film's levels against the substrate's, from where a common vacuum level puts them."}, "search": ["the learned potential PET-MAD, with D3's dispersion, relaxed 32 placings, and has a work of separation of 0.24 J/m² for this one", "NaCl ends, before relaxing and in one cell of its face, in NaCl, NaCl at 2.8 Å", "MoS₂ ends, before relaxing and in one cell of its face, in S, Mo at 1.6 Å"], "other_endings": [], "bonding": "shortest distance across 3.52 Å (S–Cl, the film's atom first); contacts within 1.17 times their covalent radii and 0.7 Å of both atoms' shortest: none", "structure": {"cell_A": [[3.925, 3.925, 0.0], [-7.851, 3.925, 0.0], [0.0, 0.0, 56.0]], "symbols": "Na Cl Na Cl Na Cl Na Cl Na Cl Na Cl Na Cl Na Cl Na Cl Na Cl Na Cl Na Cl Na Cl Na Cl Na Cl Na Cl Na Cl Na Cl Na Cl Na Cl Na Cl S Mo S S Mo S S Mo S S Mo S S Mo S S Mo S S Mo S S Mo S S Mo S S Mo S S Mo S S Mo S S Mo S S Mo S S Mo S S Mo S S Mo S S Mo S S Mo S S Mo S", "substrate_atoms": 42, "positions_from_the_learned_potential_A": [[-3.92, 3.92, 7.44], [-1.96, 5.89, 7.33], [-1.95, 5.89, 10.14], [-7.85, 3.92, 10.17], [-3.93, 3.93, 12.94], [-1.96, 5.89, 12.94], [-1.96, 5.89, 15.72], [-0.0, 3.93, 15.72], [-3.93, 3.93, 18.49], [-1.96, 5.89, 18.49], [-1.96, 5.89, 21.29], [-3.92, 3.93, 21.26], [-3.93, 3.93, 24.02], [-1.97, 5.89, 24.06], [-7.85, 3.92, 7.44], [-5.89, 5.89, 7.33], [-5.88, 5.89, 10.14], [0.0, 3.92, 10.17], [0.0, 0.0, 12.94], [1.96, 1.96, 12.94], [-5.89, 5.89, 15.72], [-3.93, 3.93, 15.72], [0.0, 0.0, 18.49], [-5.89, 5.89, 18.49], [1.96, 1.96, 21.29], [3.92, 3.93, 21.26], [3.92, 3.92, 24.02], [1.95, 1.96, 24.06], [0.0, 3.92, 7.44], [-1.96, 1.96, 7.33], [-1.95, 1.97, 10.14], [-3.92, 3.92, 10.17], [-0.0, 3.93, 12.94], [-1.96, 1.96, 12.94], [-1.96, 1.96, 15.72], [-3.93, 7.85, 15.72], [-0.0, 3.93, 18.49], [-1.96, 1.96, 18.49], [-1.96, 1.97, 21.29], [0.01, 3.93, 21.26], [0.01, 3.95, 24.01], [-1.94, 1.99, 24.06], [-5.37, 3.38, 48.67], [-4.05, 4.69, 47.14], [-5.37, 3.38, 45.61], [-0.89, 5.5, 42.58], [-3.5, 2.89, 41.05], [-0.89, 5.5, 39.52], [-3.51, 2.88, 36.45], [-5.33, 3.41, 34.92], [-3.51, 2.88, 33.38], [-5.33, 3.42, 30.36], [-4.01, 4.73, 28.83], [-5.32, 3.42, 27.3], [0.13, 1.81, 48.67], [1.44, 3.12, 47.14], [0.13, 1.81, 45.61], [-7.17, 3.93, 42.58], [-5.86, 5.24, 41.05], [-7.17, 3.93, 39.52], [-5.86, 5.23, 36.45], [0.16, 1.84, 34.92], [-5.87, 5.23, 33.38], [0.17, 1.85, 30.36], [1.48, 3.16, 28.83], [0.16, 1.85, 27.3], [-4.58, 6.52, 48.67], [-7.19, 3.91, 47.14], [-4.58, 6.52, 45.61], [-4.03, 4.71, 42.58], [-2.72, 6.03, 41.05], [-4.03, 4.71, 39.52], [-2.72, 6.02, 36.45], [-4.55, 6.55, 34.92], [-2.73, 6.02, 33.38], [-4.54, 6.56, 30.36], [-7.15, 3.95, 28.83], [-4.53, 6.56, 27.3], [-2.23, 4.16, 48.67], [-0.91, 5.48, 47.14], [-2.23, 4.16, 45.61], [-1.68, 2.36, 42.58], [-0.36, 3.67, 41.05], [-1.68, 2.35, 39.52], [-0.37, 3.66, 36.45], [-2.19, 4.2, 34.92], [-0.37, 3.66, 33.38], [-2.19, 4.2, 30.36], [-0.87, 5.51, 28.83], [-2.19, 4.19, 27.3], [0.91, 4.95, 48.67], [-1.7, 2.34, 47.14], [0.91, 4.95, 45.61], [1.46, 3.14, 42.58], [2.78, 4.46, 41.05], [1.46, 3.14, 39.52], [2.77, 4.45, 36.45], [0.95, 4.98, 34.92], [2.77, 4.45, 33.38], [0.95, 4.98, 30.36], [-1.66, 2.37, 28.83], [0.95, 4.98, 27.3]], "relaxed_positions_A": [[-3.92, 3.92, 7.44], [-1.96, 5.89, 7.33], [-1.95, 5.89, 10.14], [-7.85, 3.92, 10.17], [-3.93, 3.93, 12.94], [-1.96, 5.89, 12.94], [-1.96, 5.89, 15.72], [0.0, 3.93, 15.72], [-3.93, 3.93, 18.49], [-1.96, 5.89, 18.49], [-1.96, 5.89, 21.28], [-3.93, 3.93, 21.27], [-3.93, 3.93, 24.03], [-1.97, 5.89, 24.08], [-7.85, 3.92, 7.44], [-5.89, 5.89, 7.33], [-5.88, 5.89, 10.14], [0.0, 3.92, 10.17], [0.0, 0.0, 12.94], [1.96, 1.96, 12.94], [-5.89, 5.89, 15.72], [-3.93, 3.93, 15.72], [0.0, 0.0, 18.49], [-5.89, 5.89, 18.49], [1.96, 1.96, 21.29], [3.92, 3.93, 21.27], [3.92, 3.92, 24.03], [1.95, 1.96, 24.09], [0.0, 3.92, 7.44], [-1.96, 1.96, 7.33], [-1.95, 1.97, 10.14], [-3.92, 3.92, 10.17], [0.0, 3.93, 12.94], [-1.96, 1.96, 12.94], [-1.96, 1.96, 15.72], [-3.93, 7.85, 15.72], [0.0, 3.93, 18.49], [-1.96, 1.96, 18.49], [-1.96, 1.97, 21.28], [0.01, 3.93, 21.27], [0.01, 3.94, 24.02], [-1.94, 1.99, 24.07], [-5.39, 3.35, 48.68], [-4.07, 4.67, 47.15], [-5.39, 3.35, 45.62], [-0.91, 5.47, 42.6], [-3.52, 2.86, 41.07], [-0.92, 5.47, 39.54], [-3.53, 2.85, 36.46], [-5.36, 3.39, 34.93], [-3.53, 2.85, 33.4], [-5.32, 3.42, 30.35], [-4.01, 4.74, 28.83], [-5.32, 3.42, 27.3], [0.11, 1.78, 48.68], [1.42, 3.1, 47.15], [0.1, 1.78, 45.62], [-7.19, 3.9, 42.6], [-5.88, 5.22, 41.07], [-7.2, 3.9, 39.54], [-5.89, 5.21, 36.46], [0.14, 1.82, 34.93], [-5.89, 5.21, 33.4], [0.17, 1.85, 30.35], [1.48, 3.16, 28.83], [0.16, 1.85, 27.3], [-4.61, 6.49, 48.68], [-7.22, 3.88, 47.15], [-4.61, 6.49, 45.62], [-4.05, 4.69, 42.6], [-2.74, 6.0, 41.07], [-4.06, 4.69, 39.54], [-2.75, 6.0, 36.46], [-4.57, 6.53, 34.93], [-2.75, 5.99, 33.4], [-4.54, 6.56, 30.35], [-7.15, 3.95, 28.83], [-4.54, 6.56, 27.3], [-2.25, 4.14, 48.68], [-0.93, 5.45, 47.15], [-2.25, 4.14, 45.62], [-1.7, 2.33, 42.6], [-0.38, 3.65, 41.07], [-1.7, 2.33, 39.54], [-0.39, 3.64, 36.46], [-2.22, 4.17, 34.93], [-0.39, 3.64, 33.4], [-2.19, 4.2, 30.35], [-0.87, 5.52, 28.83], [-2.19, 4.2, 27.3], [0.89, 4.92, 48.68], [-1.72, 2.31, 47.15], [0.89, 4.92, 45.62], [1.44, 3.12, 42.6], [2.76, 4.43, 41.07], [1.44, 3.12, 39.54], [2.75, 4.42, 36.46], [0.92, 4.96, 34.93], [2.75, 4.42, 33.4], [0.95, 4.98, 30.35], [-1.66, 2.37, 28.83], [0.94, 4.98, 27.3]], "largest_force_eV_per_A": 0.015}, "run_times": ["structure search with the learned potential PET-MAD and D3 (102 atoms): 178 s on 16 vCPUs (AMD EPYC).", "r²SCAN+rVV10 potentials and edges of a bulk crystal in our DFT code, 2 runs (2 to 3 atoms): 4 to 9 s each on 16 vCPUs (AMD EPYC).", "HSE06 band edges of a bulk crystal in our DFT code, 2 runs (2 to 3 atoms): 5 to 17 s each on 16 vCPUs (AMD EPYC, Intel Xeon).", "r²SCAN+rVV10 relaxation of a slab in our DFT code, 3 runs (42 to 102 atoms): 30 to 96 s each on 16 vCPUs (AMD EPYC).", "r²SCAN+rVV10 single point of a slab in our DFT code, 3 runs (42 to 102 atoms): 30 to 126 s each on 16 vCPUs (AMD EPYC, Intel Xeon)."]}